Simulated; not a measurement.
{"property": "energy of slip along a plane", "host": "NiAl", "host_structure": "B2", "slip": "slip by [0 0 1] on (1 1 0)", "condition": "+2% of biaxial strain", "series": ["The slip by [0 0 1] on (1 1 0) in B2 NiAl, by biaxial strain"], "definition": "It's the generalised stacking-fault energy: the excess over the perfect crystal, for each unit of area, as the crystal above a plane slips on that below. Its highest value is the unstable fault energy, and isn't a dislocation's Peierls barrier. On the straight path the atoms and the cell relax only along the normal. Its second half mirrors its first. On the free path they also relax sideways, at right angles to the vector. No atom relaxes along the vector, and the plane keeps its smallest cell, so a lower route may exist. The strain lies in the fault's plane, and the crystal is free along the normal.", "method": "r²SCAN, with plane waves and PAW, in a leaning periodic cell of 22 atoms with no vacuum, and one slip plane in its 22 Å. The learned potential PET-MAD mapped 121 shifts, up to 1.0 Å to either side of the straight path, in the unstrained neutral crystal. Its lowest route gave the free path's starts. The plane waves faded out smoothly about a cutoff of 480 eV, with Gaussian smearing of 0.2 eV, and energies are taken to zero width. It was relaxed on 11×8×2 (generalised) k-points, and its energy is on 19×14×2 (generalised). The DFT code's search for lower electronic states ran on each final structure, and included magnetic ones. PBEsol, RPBE and LDA repeated the highest points as single points on r²SCAN's structures, at 360, 360 and 360 eV. The structures were scaled by 0.999 for PBEsol, 1.018 for RPBE and 0.989 for LDA, which brings the pure host to that functional's own volume. There is no spin–orbit coupling, and no vibration or temperature. Neighbours are listed out to 3.03 Å, or to 1.22 times the nearest one's distance if that is more.", "known_errors": "The energy of slip hasn't been checked against measurements. Cells half as long again moved six curves' tops by 0.3% on average. A search on a wider grid, with about four times the points, found no lower unbroken path for any of 20 curves drawn at random. The effect of strain or of carriers hasn't been checked against measurements.", "geometry_r2SCAN": {"vector_in_the_printed_cells_ang": [-2.921, 0.0, 0.0], "its_length_ang": 2.921, "gap_between_the_atomic_planes_ang": 2.0}, "straight_path": {"highest_energy_mJ_per_m2": {"r2SCAN": 1458, "PBEsol": 1333, "RPBE": 1175, "LDA": 1360}, "agreement": "The methods agree on the sign. They span 283, or 21% of their mean size.", "its_share_of_the_vector": 0.5, "steepest_slope_r2SCAN_GPa": 16.28, "curve_r2SCAN": {"share_of_the_vector": [0.1, 0.2, 0.3, 0.4, 0.5], "energy_mJ_per_m2": [226, 684, 1096, 1365, 1458], "restoring_stress_GPa": [13.8, 15.88, 11.91, 6.4, 0.0], "expansion_along_the_normal_ang": [0.05, 0.15, 0.26, 0.34, 0.37], "shortest_distance_across_the_plane_ang": ["Al–Ni 2.37", "Al–Ni 2.36", "Al–Ni 2.39", "Ni–Al 2.41", "Ni–Al 2.43"]}, "at_the_highest_point_r2SCAN": {"on_the_coarser_mesh_mJ_per_m2": 1463, "nearest_inequivalent_atoms": [{"element": "Ni", "height_ang": -1.36, "neighbours_ang": "2 Al at 2.407, 1 Al at 2.427, 4 Al at 2.534, 2 Ni at 2.794, 2 Ni at 2.921", "bader_charge_e": -1.81}, {"element": "Al", "height_ang": -1.21, "neighbours_ang": "1 Ni at 2.427, 2 Ni at 2.498, 4 Ni at 2.534, 2 Al at 2.916, 2 Al at 2.921", "bader_charge_e": 1.7}, {"element": "Al", "height_ang": 1.07, "neighbours_ang": "1 Ni at 2.427, 2 Ni at 2.498, 4 Ni at 2.534, 2 Al at 2.916, 2 Al at 2.921", "bader_charge_e": 1.7}, {"element": "Ni", "height_ang": 1.21, "neighbours_ang": "2 Al at 2.407, 1 Al at 2.427, 4 Al at 2.534, 2 Ni at 2.794, 2 Ni at 2.921", "bader_charge_e": -1.81}, {"element": "Ni", "height_ang": 3.1, "neighbours_ang": "2 Al at 2.489, 2 Al at 2.498, 4 Al at 2.530, 2 Ni at 2.794, 2 Ni at 2.881, 2 Ni at 2.921", "bader_charge_e": -1.77}, {"element": "Al", "height_ang": 3.13, "neighbours_ang": "2 Ni at 2.407, 2 Ni at 2.458, 4 Ni at 2.530, 2 Al at 2.864, 2 Al at 2.916, 2 Al at 2.921", "bader_charge_e": 1.91}], "cell_ang": [[2.921, 0.0, 0.0], [0.0, 4.131, 0.0], [-1.461, -2.066, 22.363]], "atoms_ang": ["Ni 0.000 2.066 0.932", "Al 1.461 0.000 0.940", "Ni 0.000 0.000 2.939", "Al 1.461 2.066 2.936", "Ni 0.000 2.066 4.944", "Al 1.461 0.000 4.937", "Ni 0.000 0.000 6.952", "Al 1.461 2.066 6.921", "Ni 0.000 2.066 8.834", "Al 1.461 0.000 8.979", "Ni 1.461 0.000 11.406", "Al 0.000 2.066 11.261", "Ni 1.461 2.066 13.287", "Al 0.000 0.000 13.319", "Ni 1.461 0.000 15.296", "Al 0.000 2.066 15.302", "Ni 1.461 2.066 17.301", "Al 0.000 0.000 17.304", "Ni 1.461 0.000 19.308", "Al 0.000 2.066 19.300", "Ni 1.461 2.066 21.301", "Al 0.000 0.000 21.301"]}}, "free_path": {"highest_energy_mJ_per_m2": {"r2SCAN": 785, "PBEsol": 733, "RPBE": 636, "LDA": 760}, "agreement": "The methods agree on the sign. They span 149, or 20% of their mean size.", "its_share_of_the_vector": 0.3, "curve_r2SCAN": {"share_of_the_vector": [0.1, 0.2, 0.3, 0.4, 0.5, 0.6, 0.7, 0.8, 0.9], "energy_mJ_per_m2": [228, 654, 785, 646, 537, 646, 785, 654, 228], "restoring_stress_GPa": [13.82, 11.22, -1.7, -6.18, 0.0, 6.19, 1.7, -11.22, -13.82], "expansion_along_the_normal_ang": [0.05, 0.14, 0.15, 0.12, 0.09, 0.12, 0.15, 0.14, 0.05], "move_to_the_side_ang": [-0.01, -0.41, -0.86, -1.12, -1.21, -1.12, -0.86, -0.41, -0.01], "shortest_distance_across_the_plane_ang": ["Ni–Al 2.37", "Al–Ni 2.39", "Ni–Al 2.45", "Ni–Al 2.48", "Ni–Al 2.48", "Ni–Al 2.48", "Ni–Al 2.45", "Al–Ni 2.39", "Ni–Al 2.37"]}, "at_the_highest_point_r2SCAN": {"on_the_coarser_mesh_mJ_per_m2": 785, "nearest_inequivalent_atoms": [{"element": "Ni", "height_ang": -5.06, "neighbours_ang": "2 Al at 2.474, 2 Al at 2.480, 2 Al at 2.522, 2 Al at 2.537, 1 Ni at 2.844, 1 Ni at 2.877, 1 Ni at 2.887, 1 Ni at 2.905, 2 Ni at 2.921", "bader_charge_e": -1.85}, {"element": "Ni", "height_ang": -3.06, "neighbours_ang": "2 Al at 2.445, 2 Al at 2.484, 2 Al at 2.524, 2 Al at 2.536, 1 Ni at 2.844, 1 Ni at 2.856, 1 Ni at 2.869, 1 Ni at 2.905, 2 Ni at 2.921", "bader_charge_e": -1.91}, {"element": "Al", "height_ang": -3.06, "neighbours_ang": "2 Ni at 2.464, 2 Ni at 2.474, 2 Ni at 2.524, 2 Ni at 2.536, 1 Al at 2.842, 2 Al at 2.859, 1 Al at 2.899, 2 Al at 2.921", "bader_charge_e": 1.88}, {"element": "Al", "height_ang": -1.1, "neighbours_ang": "3 Ni at 2.446, 2 Ni at 2.508, 2 Ni at 2.552, 1 Al at 2.665, 1 Al at 2.842, 1 Al at 2.857, 2 Al at 2.921", "bader_charge_e": 1.76}, {"element": "Ni", "height_ang": -1.08, "neighbours_ang": "1 Al at 2.448, 2 Al at 2.464, 2 Al at 2.508, 2 Al at 2.552, 1 Ni at 2.606, 1 Ni at 2.856, 1 Ni at 2.869, 2 Ni at 2.921", "bader_charge_e": -1.71}, {"element": "Ni", "height_ang": 3.08, "neighbours_ang": "2 Al at 2.445, 2 Al at 2.484, 2 Al at 2.524, 2 Al at 2.536, 1 Ni at 2.845, 1 Ni at 2.856, 1 Ni at 2.869, 1 Ni at 2.906, 2 Ni at 2.921", "bader_charge_e": -1.92}], "cell_ang": [[2.921, 0.0, 0.0], [0.0, 4.131, 0.0], [-0.876, -1.21, 22.148]], "atoms_ang": ["Ni 0.000 2.026 0.931", "Al 1.461 -0.036 0.930", "Ni 0.000 -0.024 2.926", "Al 1.461 2.039 2.931", "Ni 0.000 2.049 4.936", "Al 1.461 -0.026 4.926", "Ni 0.000 -0.060 6.935", "Al 1.461 2.013 6.933", "Ni 0.000 1.997 8.917", "Al 1.461 -0.042 8.896", "Ni 2.045 0.864 11.094", "Al 0.584 2.903 11.115", "Ni 2.045 2.920 13.076", "Al 0.584 0.847 13.078", "Ni 2.045 0.812 15.075", "Al 0.584 2.886 15.085", "Ni 2.045 2.884 17.084", "Al 0.584 0.821 17.079", "Ni 2.045 0.835 19.080", "Al 0.584 2.896 19.081", "Ni 2.045 2.891 21.079", "Al 0.584 0.825 21.079"]}}, "perfect_crystal_r2SCAN": {"space_group": "Pm-3m (221)", "unstrained_cell_to_which_the_indices_refer": {"a_ang": 2.864, "b_ang": 2.864, "c_ang": 2.864, "alpha": 90.0, "beta": 90.0, "gamma": 90.0}, "bulk_modulus_at_fixed_shape_and_sites_GPa": 176, "stress_xx_yy_zz_GPa_tension_positive": [5.1, 7.9, 0.0], "atoms": [{"element": "Ni", "neighbours_ang": "4 Al at 2.476, 4 Al at 2.530, 4 Ni at 2.875, 2 Ni at 2.921", "bader_charge_e": -1.85}, {"element": "Al", "neighbours_ang": "4 Ni at 2.476, 4 Ni at 2.530, 4 Al at 2.875, 2 Al at 2.921", "bader_charge_e": 1.85}]}, "run_times": ["r²SCAN relaxation of the perfect crystal, in the DFT code (2 atoms): 16 s on 8 vCPUs (AMD EPYC).", "a search of paths of slip on the learned potential PET-MAD (12 atoms): 20 s on 16 vCPUs (Intel Xeon).", "r²SCAN single points of the perfect crystal, in the DFT code (22 atoms): 218 s on 8 vCPUs (AMD EPYC).", "r²SCAN relaxations and single points along a slip, in the DFT code, 3 runs (22 atoms): 964 to 2,694 s each on 16 vCPUs (AMD EPYC, Intel Xeon, Intel Xeon 6975P-C).", "PBEsol search for the perfect crystal's volume, in the DFT code (2 atoms): 5 s on 8 vCPUs (AMD EPYC).", "PBEsol single points on r²SCAN's structures, in the DFT code (22 atoms): 301 s on 16 vCPUs (AMD EPYC 9755).", "RPBE search for the perfect crystal's volume, in the DFT code (2 atoms): 7 s on 8 vCPUs (AMD EPYC).", "RPBE single points on r²SCAN's structures, in the DFT code (22 atoms): 283 s on 16 vCPUs (Intel Xeon 6975P-C).", "LDA search for the perfect crystal's volume, in the DFT code (2 atoms): 6 s on 8 vCPUs (AMD EPYC).", "LDA single points on r²SCAN's structures, in the DFT code (22 atoms): 242 s on 16 vCPUs (Intel Xeon 6975P-C)."]}